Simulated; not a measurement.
{"film": "amorphous In–Ga–Zn oxide (In:Ga:Zn = 10:1:1)", "defect": "one added F", "series": "Added F atoms in amorphous In–Ga–Zn oxide (In:Ga:Zn = 10:1:1), from site to site", "method": "Plane-wave PAW DFT in our DFT code, at the one k-point (¼, ¼, ¼) and at the film's own fixed lattice. r²SCAN found the structures, with the middle of a smooth cutoff at 330 eV in the searches and then at 540 eV. HSE06, DD-PBE0 and HISS are single points at those structures, at 510 eV. DD-PBE0 has 1/ε∞ = 0.25 of exact exchange, by the film's calculated ε∞, and HISS is a double range-separated hybrid. An even number of electrons was relaxed without spin, and then tested for a lower magnetic state in r²SCAN, but not in the hybrids. \"HSE06, relaxed\" is no single point, but has each structure converged again in HSE06. At each charge DFT relaxed starting structures about the site. Where a first round of those gave a form of the wanted sort, with an even number of electrons, a learned potential proposed more. The lowest form of that sort was taken, which needn't be the lowest in the cell. Where hops were searched, it then settled, step by step, into any lower minimum that it reaches with its charge kept, either over less than 0.2 eV or, if that minimum is no hop away, by a way no higher than its lowest hop. The film wasn't annealed about it. Only the ion F⁻ was searched, between the film's atoms or in the place of an O that it pushes out. The first starts lay within about 3.5 Å of the chosen O, and were followed wherever they relaxed to. A hop moves the defect by over 1.5 Å, or changes which anions are bonded to each other. It keeps its charge all the way, and in r²SCAN has a barrier back of at least 0.15 eV. Ways on which the charge leaves for a band weren't aimed at, and don't count. A move of under 2.5 Å counts only if the ion both loses a metal and gains one. Changing places with an O was hardly searched. A hop may only cross the void that it's in, and leaving that can take several times as much, so the lowest doesn't show how mobile it is. A hop's barrier is r²SCAN's highest saddle over the start, with no zero-point energy or correction for images. Where it has several, those within 0.1 eV of that one were tested too, and some lower ones, as where its prefactor is large. Its rate adds the waiting time over any of them that lengthens the wait by a quarter or more in some method. An untested one may still be the slowest. A rate is along that one way, and counts no time in any minimum but the start. A hop's end may fall further. A single hop may be undone, so these aren't the activation energies of diffusion. Climbing-image nudged elastic bands (NEBs) ran towards the likeliest neighbouring minima. A saddle was sought at each hump, and any that converged was relaxed down both sides, until saddles, or NEBs with no hump, joined the two ends, or a few rounds had run. The lowest hops found are given, with each sort of end in turn. Rates are from harmonic transition-state theory with quantum modes and no thermal expansion, times Skodje and Truhlar's tunnelling factor for a parabolic barrier. A prefactor is one saddle's rate divided by exp(−barrier/kT), so it includes the zero-point energy, which the barrier leaves out. Every method's rate has r²SCAN's prefactor, in which any other mode within 15 cm⁻¹ of zero counts as 15. The modes are the whole cell's, at the lower cutoff. Structures and charges are r²SCAN's. A way that was still unjoined after a few rounds of NEBs was dropped, unless those put it under every joined hop, in which case more were run. In, Ga and Zn count as bonded to O, F or N within 2.65, 2.35 and 2.5 Å, and to Cl within 0.35 more. Two anions are bonded within 2.1 Å, or 2.3 with Cl. A metal's count of O leaves out an added O₂. Its bond to O is broken or made if it passes that length by 0.15 Å on both sides.", "film's_making": "The film is modelled by 7 cubic, periodic and stoichiometric cells of 177 atoms, with no surface and no hydrogen of their own. A learned potential cooled each from a melt, at 30 K/ps from 1,900 to 700 K, at no pressure. Most compositions were cooled more slowly, but those like this one then tend to crystallise. 1 more of this film's cells was dropped for beginning to crystallise. r²SCAN relaxed the cells to zero pressure, though a cube keeps a shear stress of about 1 GPa, and aged them: it put a vacancy (neutral, and +2) or a proton at each O, or a hydride beside each metal atom, relaxed, undid that and relaxed again, and kept any form that was over 0.04 eV lower with no O–O or metal–metal bond. A wider search can still find lower ones. A sputtered or ALD film isn't made so, and its structure may differ.", "known_errors": "At 14 sites of seven such defects in two compositions, r²SCAN's search was repeated with about twice the starts and paths. Two, of F and Cl in an O's place, found lower starts and hadn't ended. Of the others' 14 lowest barriers, eight stayed within 0.05 eV, and six fell, by 3 to 23%, so a lower hop is often missed. Converged again in cells four times as large, in r²SCAN at the lower cutoff, 13 barriers moved by 0.06 eV (root mean square; 4% of their mean), and one of them by about 20%. Another, which moves 26 atoms, didn't converge there. At the same structures, 94 r²SCAN barriers, none of them O₂'s, differed in VASP by 0.05 eV (root mean square; 4% of their mean), and the oxide ion's by 9%. Against the RPA at the same structures, 131 barriers of F, Cl, N₂ and the oxide ion differed by 8% in r²SCAN, 4% in HSE06, 5% in DD-PBE0 and 14% in HISS (root mean squares, over their mean of 1.3 eV). These defects' prefactors weren't tested, and nor was the harmonic approximation.", "lab_check": "We know of no measured barrier or rate that is surely this defect's, so these values are unchecked.", "cell": {"atoms": "In60 Ga6 Zn6 O105", "side_Å": 13.43, "film's_density_g/cm³": 6.57}, "site": "cell 7, site 116, an O that was chosen at random, apart from its cell's others, though its defect then led to a lower form of the cell", "charges": [{"charge": "−1", "start": {"it_is": "a fluoride ion", "its_anions": [{"atom": "F", "its_metals_(and_how_many_O_each_has)": "In at 2.15 Å (5 O), In at 2.23 Å (4 O)", "Bader_charge_e": -0.8}]}, "search": "21 relaxations at neighbouring places, 25 NEBs and 15 saddles, some of which may be the same", "hops": [{"hop": "F moves to another place", "its_move_Å": 4.91, "its_metals": {"kept": "none", "lost": "In2", "gained": "In3"}, "saddles_on_the_way": 3, "film's_change": {"furthest_move": "F by 4.91 Å", "move_over_0.5_Å": "1 F, 1 Zn, 6 O and 2 In", "bonds_broken": "4 In–O and 3 Zn–O", "bonds_made": "4 In–O and 3 Zn–O"}, "saddle": {"its_unstable_mode_moves_most": "F", "its_anions": [{"atom": "F", "its_metals_(and_how_many_O_each_has)": "In at 2.16 Å (5 O), In at 2.28 Å (5 O), In at 2.37 Å (5 O)", "Bader_charge_e": -0.82}], "atoms_within_3.5_Å_of_the_moving_F_xyz": "F 0.00 0.00 0.00; In -0.53 0.28 -2.07; In -0.20 0.26 2.26; In 1.52 -1.81 -0.23; O 0.67 -1.53 1.69; O -0.13 2.22 1.07; O 0.34 -1.61 -1.93; O 1.31 1.33 -1.72; Ga 1.13 2.41 -0.29; O -2.19 0.30 1.69; O -1.49 2.11 -1.58; In -2.29 2.09 0.57; O -2.53 -0.24 -2.00", "imaginary_wavenumber_cm⁻¹": 95}, "end": {"it_is": "a fluoride ion", "its_anions": [{"atom": "F", "its_metals_(and_how_many_O_each_has)": "In at 2.19 Å (5 O), In at 2.22 Å (6 O), In at 2.53 Å (5 O)", "Bader_charge_e": -0.8}]}, "end_over_the_start_eV": {"r²SCAN": 1.05, "HSE06": 1.1, "DD-PBE0": 1.09, "HISS": 1.17, "HSE06, relaxed": 1.11}, "barrier_eV": {"r²SCAN": 1.64, "HSE06": 1.67, "DD-PBE0": 1.66, "HISS": 1.72, "HSE06, relaxed": 1.68}, "barrier's_range_across_methods": {"eV": 0.08, "percent_of_their_mean": 4}, "zero-point_change_eV": 0.01, "rates": {"100 °C": {"prefactor_THz": 0.27, "log10_of_the_rate_per_second": {"r²SCAN": -10.7, "HSE06": -11.1, "DD-PBE0": -11.0, "HISS": -11.8, "HSE06, relaxed": -11.3}, "range_in_decades": 1.0}, "250 °C": {"prefactor_THz": 0.28, "log10_of_the_rate_per_second": {"r²SCAN": -4.4, "HSE06": -4.6, "DD-PBE0": -4.6, "HISS": -5.1, "HSE06, relaxed": -4.8}, "range_in_decades": 0.7}, "400 °C": {"prefactor_THz": 0.28, "log10_of_the_rate_per_second": {"r²SCAN": -0.8, "HSE06": -1.0, "DD-PBE0": -1.0, "HISS": -1.4, "HSE06, relaxed": -1.2}, "range_in_decades": 0.6}}}, {"hop": "F moves to another place", "its_move_Å": 3.88, "its_metals": {"kept": "In", "lost": "In", "gained": "In2"}, "saddles_on_the_way": 1, "film's_change": {"furthest_move": "F by 3.88 Å", "move_over_0.5_Å": "1 F, 2 O and 1 In", "bonds_made": "1 In–O"}, "saddle": {"its_unstable_mode_moves_most": "O", "its_anions": [{"atom": "F", "its_metals_(and_how_many_O_each_has)": "Zn at 2.10 Å (4 O), In at 2.27 Å (5 O), In at 2.38 Å (5 O)", "Bader_charge_e": -0.8}], "moving_O's_metals": "In at 2.04 Å (5 O), In at 2.05 Å (6 O), In at 2.08 Å (5 O)", "atoms_within_3.5_Å_of_the_moving_O_xyz": "O 0.00 0.00 0.00; In -1.01 -0.41 1.73; In -0.28 1.78 -0.96; In 1.17 -1.07 -1.34; F 0.66 -1.89 1.35; O -1.49 1.98 0.91; O 0.52 0.59 -2.64; O 1.63 2.61 -0.63; O -3.00 -0.44 0.99; O -2.33 1.42 -1.79; O 0.99 -3.07 -0.80; O 3.20 -0.71 -0.96; O -1.78 -1.95 -2.17", "imaginary_wavenumber_cm⁻¹": 46}, "end": {"it_is": "a fluoride ion", "its_anions": [{"atom": "F", "its_metals_(and_how_many_O_each_has)": "In at 2.11 Å (5 O), In at 2.21 Å (5 O), In at 2.57 Å (6 O)", "Bader_charge_e": -0.8}]}, "end_over_the_start_eV": {"r²SCAN": 1.49, "HSE06": 1.63, "DD-PBE0": 1.64, "HISS": 1.88, "HSE06, relaxed": 1.63}, "barrier_eV": {"r²SCAN": 1.77, "HSE06": 1.85, "DD-PBE0": 1.84, "HISS": 1.96}, "barrier's_range_across_methods": {"eV": 0.19, "percent_of_their_mean": 10}, "zero-point_change_eV": -0.01, "rates": {"100 °C": {"prefactor_THz": 11.0, "log10_of_the_rate_per_second": {"r²SCAN": -10.9, "HSE06": -11.9, "DD-PBE0": -11.9, "HISS": -13.4}, "range_in_decades": 2.5}, "250 °C": {"prefactor_THz": 11.0, "log10_of_the_rate_per_second": {"r²SCAN": -4.0, "HSE06": -4.7, "DD-PBE0": -4.7, "HISS": -5.8}, "range_in_decades": 1.8}, "400 °C": {"prefactor_THz": 11.0, "log10_of_the_rate_per_second": {"r²SCAN": -0.2, "HSE06": -0.8, "DD-PBE0": -0.8, "HISS": -1.6}, "range_in_decades": 1.4}}, "notes": ["At the saddle, a run in relaxed HSE06 failed."]}], "barriers_of_the_other_hops_that_were_found,_in_r²SCAN_at_the_lower_cutoff_eV": [1.83, 1.95, 2.1]}], "note_on_the_runs": "A run of rough relaxations has up to four, with the time of all and the steps of the longest.", "run_times": ["rough r²SCAN relaxations of a search, in our DFT code, 24 runs (178 atoms): 146 to 1,731 s each on 4 vCPUs (AMD EPYC, AMD EPYC 9755, Intel Xeon).", "rough r²SCAN bands, with their saddles and descents, in our DFT code, 52 runs (178 atoms): 267 to 5,847 s each on 4 vCPUs (AMD EPYC, AMD EPYC 9755, Intel Xeon).", "r²SCAN saddle search and single point, in our DFT code, 2 runs (178 atoms): 243 to 383 s each on 8 vCPUs (AMD EPYC, Intel Xeon 6975P-C).", "single points in HSE06, DD-PBE0, HISS, with the search for lower states, in our DFT code, 4 runs (178 atoms): 42 to 84 s each on one H100.", "HSE06 saddle search and single point, in our DFT code (178 atoms): 31 s on one H100.", "r²SCAN relaxation and single point, in our DFT code, 2 runs (178 atoms): 190 to 638 s each on 8 vCPUs (AMD EPYC, Intel Xeon).", "HSE06 relaxation and single point, in our DFT code, 2 runs (178 atoms): 23 to 26 s each on one H100.", "the whole cell's rough r²SCAN force constants, by finite differences, in our DFT code, 3 runs (178 atoms): 245 to 279 s each on one H100."]}